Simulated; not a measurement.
{"material": "I4/mcm Nb₅Si₃(100) on Ia-3 In₂O₃(100)", "family": "metals on semiconductors and insulators", "design": {"substrate": "In2O3", "film": "Nb5Si3", "fit": 1}, "method": "One abrupt interface between two stoichiometric slabs in vacuum, at 0 K, with the film strained to the substrate. Indices are on the axes of each space group's standard setting. Each crystal was relaxed beforehand in r²SCAN+rVV10 in VASP. The learned potential PET-MAD ranked its faces and endings, and with D3 chose the arrangement, and but for magnetic metals and some other magnets set the film's thinning and inner displacements and each slab's far face, which DFT holds as they are. r²SCAN+rVV10 in our DFT code (PAW, 480 eV, dipole correction) relaxed up to 6 Å on each side of the interface, and the same atoms of each slab alone, for up to three pairs of endings. The values are those of the pair with the highest work of separation less the cost of its two cuts, which is the potential's less what the bare slabs gain in DFT. That pair's bare substrate is then looked up in a table, made once beforehand, of the slabs that this library's calculations relaxed for the same cut of that face. The lowest in the same cell and on the same k-mesh is taken, unless one on another mesh, or in a smaller cell that tiles this one, is clearly lower. Any with more paired anions is passed over. The table's slab is run as it stands, in this cell and on this k-mesh, and here it's 0.41 J/m² lower than the search's own. So the work of separation, the substrate's bare levels and the dipole are that slab's. The bare film is the search's own, and may not be its lowest. The field that carries the joined cell's band edges to the interface is still fitted with the search's own slab. Band edges are those of the unstrained bulk crystals in HSE06, plus any spin–orbit shift, lined up by the atoms' potentials in each slab's middle, and followed to the interface along any field there. The spin–orbit shifts of In₂O₃ are from r²SCAN in VASP.", "check_against_measurements": {"summary": "The barriers were compared with published measurements on 249 pairs, whatever face was measured and with a pair's two barriers related by its measured gap, and were 0.45 eV off for electrons and 0.53 for holes (root mean square), with the largest misses on wide gaps. Their differences between two substrates under one metal beat predicting none, though for electrons only narrowly without the gaps of over 5 eV, but those between two metals on one substrate didn't: they were 0.44 eV off against 0.38, though 70% of those measured at 0.2 eV or more had the right sign. The works were compared with those of 62 pairs, mostly from liquid drops on ceramics or glass and then raised by 28% (the median by which the solid metals' calculated surface energies exceed their liquids' measured surface tensions), and were 0.76 J/m² too high on average, most of all on nitrides, SiC and diamond, and their differences were worse than predicting none (1.04 against 0.54 J/m²). The dipole is unchecked. Where two metals' barriers were calculated to differ by 0.65 eV or more, the measured difference was typically a third of that, so a ranking of metals is the calculation's, and may not hold in real contacts. The 25 electron barriers that were calculated at 0.6 eV or less, with 1.5 eV or more for holes, were 0.5 eV too low on average. About a fifth of the library was added after this comparison: most of its magnets, ordered alloys and semimetals, every crystal of over 24 atoms, and those with Pr, Nd or a noble gas. Eleven electron barriers with those metals, seven of them Cr's, were then 0.77 eV off, or 0.43 without Cr on BN, which was 2.2 eV too low. Three more were stopped unfinished.", "properties": {"electron barrier": {"bar": "missed, with an error in a change of substrate of 0.63 eV, against a bar of 0.40 and 1.31 for predicting no change", "least_change_taken_as_resolved": "0.65 eV"}, "hole barrier": {"bar": "missed, with an error in a change of substrate of 0.80 eV, against a bar of 0.40 and 1.71 for predicting no change", "least_change_taken_as_resolved": "0.8 eV"}}, "failed": {"a barrier's change between two metals on one substrate": "an error of 0.44 eV, against a bar of 0.40 and 0.38 for predicting no change", "work of separation": "an error in a change of 1.04 J/m², against a bar of 0.45 and 0.54 for predicting no change"}}, "known_limit": "Against measurements of liquid metals on crystals with a gap, this method's works of separation did worse than predicting no change. They are those of ideal, clean faces, and can be many times the measured ones, above all on diamond, SiC and nitrides.", "warnings": ["Only those faces of In₂O₃ that have small cells were tried, so it may have one of lower energy.", "Nothing tests how far the two crystals would react in time, or whether this interface could be grown. Other faces, endings or oxygen contents can give very different values."], "caution": "Some of these results are doubtful; see the notes after them.", "substrate": {"formula": "In2O3", "space_group": "Ia-3", "lattice_lengths_A": [10.15, 10.15, 10.15], "face": "(100)", "cells_in_the_ending": 1, "outer_planes_before_relaxing": "O, In₂ at 1.2 Å, In₂ at 1.5 Å, O₇ at 2.4 Å (the cut goes through a plane of O₈, and leaves it partly filled, with O)", "on_the_relaxed_bare_face": "each element's outermost atom lies at a depth of 0.0 Å for O and 1.2 Å for In", "hse06_gap_eV": 2.6, "r2scan_rvv10_gap_without_spin_orbit_coupling_eV": 1.61, "spin_orbit_coupling_included": true, "bare_ionisation_energy_eV": 8.23, "bare_electron_affinity_eV": 5.63}, "film": {"formula": "Nb5Si3", "space_group": "I4/mcm", "lattice_lengths_A": [10.031, 10.031, 5.051], "face": "(100)", "cells_in_the_ending": 1, "outer_planes_before_relaxing": "Nb₂, Si₂ at 0.5 Å, Nb₂ at 1.4 Å, Nb₂Si₂ at 2.2 Å", "on_the_relaxed_bare_face": "each element's outermost atom lies at a depth of 0.0 Å for Nb and 0.5 Å for Si", "note": "The lattice lengths are the unstrained crystal's, and the bare levels the strained film's.", "bare_work_function_eV": 4.38}, "fit": "2 cells of Nb₅Si₃(100) on 1 of In₂O₃(100), with [001] along [001], in 103.0 Å² and 256 atoms; the film is strained by +1.2% and +0.5% in the plane and −0.3% along its normal", "values": {"electron_barrier_eV": -0.29, "hole_barrier_eV": 2.89, "work_of_separation_J_per_m2": 2.73, "shortest_distance_across_A": 1.99, "interface_dipole_eV": -0.96}, "standard_errors": {"electron_barrier_eV": 0.34, "hole_barrier_eV": 0.34, "work_of_separation_J_per_m2": 0.04, "shortest_distance_across_A": 0.02, "interface_dipole_eV": 0.29}, "definitions": {"electron_barrier_eV": "The substrate's conduction edge less the Fermi level.", "hole_barrier_eV": "The Fermi level less the substrate's valence edge.", "work_of_separation_J_per_m2": "The energy to part the interface into two relaxed slabs, with the film still strained.", "shortest_distance_across_A": "The shortest distance between an atom of the substrate and one of the film.", "interface_dipole_eV": "How far joining raises the film's levels against the substrate's, from where a common vacuum level puts them.", "standard_errors": "Rough allowances for tied endings or joined cells, a field in a slab, charge in r²SCAN's bands or a semimetal's gap on the k-mesh. They aren't statistical, and leave out the method's own error."}, "search": ["the learned potential PET-MAD, with D3's dispersion, relaxed 96 placings of 6 pairs of endings, and has a work of separation of 3.20 J/m² for this one, against its own bare slabs", "In₂O₃ ends, before relaxing and in one cell of its face, in O, In₂ at 1.2 Å, In₂ at 1.5 Å, O₇ at 2.4 Å (the cut goes through a plane of O₈, and leaves it partly filled, with O)", "Nb₅Si₃ ends, before relaxing and in one cell of its face, in Nb₂, Si₂ at 0.5 Å, Nb₂ at 1.4 Å, Nb₂Si₂ at 2.2 Å"], "other_endings": ["with Nb₅Si₃ ending in Nb₂, Nb₂Si₂ at 0.8 Å, Nb₂ at 1.5 Å, Si₂ at 2.4 Å, the search's own cells rank 0.09 J/m² behind in the same DFT, and that pair was taken no further", "with In₂O₃ ending in O₂, In₂ at 1.2 Å, In₂ at 1.5 Å, O₆ at 2.3 Å (the cut goes through a plane of O₈, and leaves it partly filled, with O₂), the search's own cells rank 0.33 J/m² behind in the same DFT, and that pair was taken no further", "another pair of endings ties with the first, in this ranking or in the potential's alone, so its values could have come first"], "bonding": "shortest distance across 1.99 Å (Nb–O, the film's atom first); contacts within 1.17 times their covalent radii and 0.7 Å of both atoms' shortest: Nb–O 10.7 per nm² at 1.99–2.60 Å, Si–In 2.9 per nm² at 2.46–2.88 Å, Nb–In 4.9 per nm² at 2.69–3.44 Å", "structure": {"cell_A": [[10.15, 0.0, 0.0], [0.0, 10.15, 0.0], [0.0, 0.0, 50.4]], "symbols": "O In In In In O O O O O O O O O O O In In In In In In In In O O O O O O O O O O O O In In In In In In In In O O O O O O O O O O O O In In In In In In In In O O O O O O O O O O O O In In In In In In In In O O O O O O O O O O O O In In In In In In In In O O O O O O O O O O O O In In In In In In In In O O O O O O O O O O O O In In In In In In In In O O O O O O O O O O O In In In In O Nb Nb Si Si Nb Nb Nb Nb Si Si Nb Nb Si Si Nb Nb Nb Nb Si Si Nb Nb Nb Nb Si Si Nb Nb Si Si Nb Nb Nb Nb Si Si Nb Nb Nb Nb Si Si Nb Nb Si Si Nb Nb Nb Nb Si Si Nb Nb Nb Nb Si Si Nb Nb Si Si Nb Nb Nb Nb Si Si Nb Nb Nb Nb Si Si Nb Nb Si Si Nb Nb Nb Nb Si Si Nb Nb Nb Nb Si Si Nb Nb Si Si Nb Nb", "substrate_atoms": 160, "positions_from_the_learned_potential_A": [[9.06, 6.18, 7.06], [4.91, 7.55, 8.59], [9.81, 7.58, 8.27], [2.46, 0.05, 8.8], [8.01, 5.12, 8.48], [1.59, 8.31, 8.72], [9.25, 3.57, 9.28], [6.76, 7.0, 8.82], [3.76, 1.6, 9.17], [3.71, 6.11, 9.37], [8.89, 9.05, 9.36], [6.85, 0.97, 9.36], [6.5, 4.15, 9.55], [1.1, 1.17, 9.81], [9.12, 6.37, 9.94], [4.01, 9.01, 9.67], [7.69, 7.78, 10.67], [7.72, 2.53, 10.39], [2.57, 2.4, 10.73], [2.56, 7.49, 10.62], [5.23, 0.53, 10.5], [10.04, 4.73, 10.81], [10.08, 9.92, 10.79], [5.19, 5.23, 10.7], [9.01, 1.28, 11.68], [3.97, 3.8, 11.61], [6.16, 8.99, 11.59], [1.17, 6.22, 11.63], [3.58, 1.02, 11.99], [1.59, 8.98, 11.87], [6.66, 6.25, 11.92], [8.54, 3.94, 12.05], [3.91, 6.59, 12.07], [6.3, 1.67, 12.05], [8.94, 8.68, 12.2], [1.24, 3.5, 11.98], [2.58, 5.07, 12.86], [7.54, 0.09, 12.85], [9.78, 2.54, 13.2], [0.34, 7.61, 13.19], [5.43, 7.64, 13.15], [4.77, 2.49, 13.21], [7.59, 5.09, 13.52], [2.55, 10.12, 13.51], [6.28, 3.51, 14.28], [3.87, 8.58, 14.28], [1.2, 1.57, 14.28], [8.95, 6.64, 14.28], [6.64, 9.04, 14.37], [8.58, 1.11, 14.37], [3.51, 3.96, 14.37], [1.57, 6.19, 14.37], [1.11, 8.95, 14.74], [6.19, 6.28, 14.74], [3.96, 1.2, 14.74], [9.04, 3.87, 14.74], [2.54, 2.54, 15.71], [2.54, 7.61, 15.71], [7.61, 7.61, 15.71], [7.61, 2.54, 15.71], [0.0, 5.42, 15.71], [5.08, 9.81, 15.71], [5.08, 4.73, 15.71], [0.0, 0.34, 15.71], [3.96, 6.28, 16.68], [9.04, 8.95, 16.68], [1.11, 3.87, 16.68], [6.19, 1.2, 16.68], [8.58, 6.19, 17.05], [6.64, 3.96, 17.05], [1.57, 1.11, 17.05], [3.51, 9.04, 17.05], [8.95, 1.57, 17.14], [1.2, 6.64, 17.14], [3.87, 3.51, 17.14], [6.28, 8.58, 17.14], [7.61, 0.0, 17.91], [2.54, 5.08, 17.91], [4.73, 7.61, 18.25], [5.42, 2.54, 18.25], [0.34, 2.54, 18.25], [9.81, 7.61, 18.25], [2.54, 0.0, 18.59], [7.61, 5.08, 18.59], [1.2, 8.58, 19.36], [8.95, 3.51, 19.36], [6.28, 6.64, 19.36], [3.87, 1.57, 19.36], [1.57, 3.96, 19.45], [3.51, 6.19, 19.45], [8.58, 9.04, 19.45], [6.64, 1.11, 19.45], [6.19, 3.87, 19.82], [1.11, 1.2, 19.82], [9.04, 6.28, 19.82], [3.96, 8.95, 19.82], [7.61, 7.61, 20.79], [7.61, 2.54, 20.79], [2.54, 2.54, 20.79], [2.54, 7.61, 20.79], [5.08, 0.34, 20.79], [0.0, 4.73, 20.79], [0.0, 9.81, 20.79], [5.08, 5.42, 20.79], [9.04, 1.2, 21.76], [3.96, 3.87, 21.76], [6.19, 8.95, 21.76], [1.11, 6.28, 21.76], [3.51, 1.11, 22.12], [1.57, 9.04, 22.12], [6.64, 6.19, 22.12], [8.58, 3.96, 22.12], [3.87, 6.64, 22.21], [6.28, 1.57, 22.21], [8.95, 8.58, 22.21], [1.2, 3.51, 22.21], [2.52, 5.07, 23.01], [7.61, 0.01, 22.97], [9.82, 2.54, 23.29], [0.35, 7.59, 23.31], [5.41, 7.6, 23.3], [4.73, 2.56, 23.28], [7.66, 5.12, 23.6], [2.52, 10.15, 23.6], [6.29, 3.59, 24.3], [3.86, 8.56, 24.47], [1.2, 1.54, 24.37], [8.94, 6.68, 24.43], [6.59, 9.07, 24.62], [8.57, 1.1, 24.53], [3.53, 3.96, 24.53], [1.55, 6.14, 24.66], [1.14, 8.89, 24.86], [6.2, 6.3, 24.89], [3.94, 1.17, 24.82], [9.13, 3.97, 24.83], [2.54, 2.46, 25.81], [2.6, 7.57, 25.83], [7.66, 7.62, 25.76], [7.65, 2.72, 25.69], [10.05, 5.42, 26.13], [4.97, 9.82, 25.81], [5.13, 4.72, 25.84], [0.09, 0.28, 25.8], [4.01, 6.27, 26.89], [8.89, 8.97, 26.88], [1.21, 3.77, 26.9], [6.09, 1.24, 26.64], [6.66, 3.91, 27.1], [1.65, 0.94, 27.12], [4.08, 8.81, 27.5], [9.11, 1.82, 27.01], [1.48, 7.97, 27.66], [3.91, 3.39, 27.19], [6.62, 7.75, 27.64], [7.71, 0.41, 27.54], [2.63, 4.97, 27.91], [5.46, 2.59, 28.36], [0.51, 2.27, 28.39], [2.72, 3.81, 29.87], [2.73, 7.21, 43.34], [0.19, 8.66, 43.33], [2.72, 4.68, 42.89], [0.18, 1.04, 42.89], [2.73, 10.11, 42.13], [5.27, 5.77, 42.13], [4.0, 2.86, 41.38], [1.46, 2.86, 41.37], [4.0, 7.94, 41.25], [1.46, 7.94, 41.25], [2.73, 5.75, 40.48], [0.19, 10.13, 40.48], [2.73, 1.2, 39.71], [5.26, 4.53, 39.71], [2.73, 8.73, 39.11], [5.27, 7.14, 39.11], [0.19, 2.09, 38.53], [2.73, 3.64, 38.53], [0.19, 9.6, 37.96], [2.73, 6.27, 37.97], [5.27, 5.08, 37.09], [2.72, 0.64, 37.08], [1.46, 7.94, 36.32], [4.0, 7.94, 36.32], [1.46, 2.86, 36.32], [4.0, 2.86, 36.32], [0.19, 0.64, 35.56], [2.73, 5.08, 35.56], [5.27, 6.27, 34.68], [2.72, 9.6, 34.68], [5.27, 3.64, 34.11], [2.73, 2.09, 34.12], [2.72, 7.19, 33.49], [0.19, 8.71, 33.51], [2.72, 4.52, 32.99], [0.19, 1.2, 32.97], [2.75, 10.12, 32.2], [5.21, 5.8, 32.2], [4.0, 2.89, 31.26], [1.46, 2.86, 31.27], [3.98, 7.99, 31.22], [1.45, 7.97, 31.27], [2.68, 5.75, 30.59], [0.24, 0.03, 30.61], [2.81, 0.99, 29.86], [5.43, 4.92, 29.83], [2.7, 8.79, 29.03], [5.02, 7.26, 28.8], [7.8, 7.21, 43.34], [5.26, 8.66, 43.33], [7.8, 4.68, 42.89], [5.26, 1.04, 42.89], [7.8, 10.11, 42.13], [0.19, 5.77, 42.13], [9.07, 2.86, 41.38], [6.54, 2.86, 41.37], [9.07, 7.94, 41.25], [6.54, 7.94, 41.25], [7.8, 5.75, 40.48], [5.27, 10.13, 40.48], [7.81, 1.2, 39.71], [0.19, 4.53, 39.71], [7.8, 8.73, 39.11], [0.19, 7.14, 39.11], [5.27, 2.09, 38.53], [7.8, 3.64, 38.53], [5.26, 9.6, 37.96], [7.81, 6.27, 37.97], [0.2, 5.08, 37.09], [7.8, 0.64, 37.08], [6.53, 7.94, 36.32], [9.07, 7.94, 36.32], [6.53, 2.86, 36.32], [9.07, 2.86, 36.32], [5.26, 0.64, 35.56], [7.81, 5.08, 35.56], [0.19, 6.27, 34.68], [7.8, 9.6, 34.68], [0.18, 3.63, 34.12], [7.8, 2.09, 34.11], [7.79, 7.16, 33.5], [5.26, 8.71, 33.48], [7.79, 4.53, 32.95], [5.29, 1.21, 32.94], [7.78, 10.05, 32.18], [0.2, 5.76, 32.17], [9.08, 2.87, 31.29], [6.53, 2.89, 31.23], [9.12, 7.91, 31.31], [6.47, 7.92, 31.26], [7.78, 5.74, 30.58], [5.29, 0.08, 30.54], [7.89, 0.98, 29.96], [10.05, 4.74, 29.79], [7.82, 8.4, 29.14], [0.28, 7.11, 29.02]], "relaxed_positions_A": [[9.06, 6.18, 7.06], [4.91, 7.55, 8.59], [9.81, 7.58, 8.27], [2.46, 0.05, 8.8], [8.01, 5.12, 8.48], [1.59, 8.31, 8.72], [9.25, 3.57, 9.28], [6.76, 7.0, 8.82], [3.76, 1.6, 9.17], [3.71, 6.11, 9.37], [8.89, 9.05, 9.36], [6.85, 0.97, 9.36], [6.5, 4.15, 9.55], [1.1, 1.17, 9.81], [9.12, 6.37, 9.94], [4.01, 9.01, 9.67], [7.69, 7.78, 10.67], [7.72, 2.53, 10.39], [2.57, 2.4, 10.73], [2.56, 7.49, 10.62], [5.23, 0.53, 10.5], [10.04, 4.73, 10.81], [10.08, 9.92, 10.79], [5.19, 5.23, 10.7], [9.01, 1.28, 11.68], [3.97, 3.8, 11.61], [6.16, 8.99, 11.59], [1.17, 6.22, 11.63], [3.58, 1.02, 11.99], [1.59, 8.98, 11.87], [6.66, 6.25, 11.92], [8.54, 3.94, 12.05], [3.91, 6.59, 12.07], [6.3, 1.67, 12.05], [8.94, 8.68, 12.2], [1.24, 3.5, 11.98], [2.58, 5.07, 12.86], [7.54, 0.09, 12.85], [9.78, 2.54, 13.2], [0.34, 7.61, 13.19], [5.43, 7.64, 13.15], [4.77, 2.49, 13.21], [7.59, 5.09, 13.52], [2.55, 10.12, 13.51], [6.28, 3.51, 14.28], [3.87, 8.58, 14.28], [1.2, 1.57, 14.28], [8.95, 6.64, 14.28], [6.64, 9.04, 14.37], [8.58, 1.11, 14.37], [3.51, 3.96, 14.37], [1.57, 6.19, 14.37], [1.11, 8.95, 14.74], [6.19, 6.28, 14.74], [3.96, 1.2, 14.74], [9.04, 3.87, 14.74], [2.54, 2.54, 15.71], [2.54, 7.61, 15.71], [7.61, 7.61, 15.71], [7.61, 2.54, 15.71], [0.0, 5.42, 15.71], [5.08, 9.81, 15.71], [5.08, 4.73, 15.71], [0.0, 0.34, 15.71], [3.96, 6.28, 16.68], [9.04, 8.95, 16.68], [1.11, 3.87, 16.68], [6.19, 1.2, 16.68], [8.58, 6.19, 17.05], [6.64, 3.96, 17.05], [1.57, 1.11, 17.05], [3.51, 9.04, 17.05], [8.95, 1.57, 17.14], [1.2, 6.64, 17.14], [3.87, 3.51, 17.14], [6.28, 8.58, 17.14], [7.61, 0.0, 17.91], [2.54, 5.08, 17.91], [4.73, 7.61, 18.25], [5.42, 2.54, 18.25], [0.34, 2.54, 18.25], [9.81, 7.61, 18.25], [2.54, 0.0, 18.59], [7.61, 5.08, 18.59], [1.2, 8.58, 19.36], [8.95, 3.51, 19.36], [6.28, 6.64, 19.36], [3.87, 1.57, 19.36], [1.57, 3.96, 19.45], [3.51, 6.19, 19.45], [8.58, 9.04, 19.45], [6.64, 1.11, 19.45], [6.19, 3.87, 19.82], [1.11, 1.2, 19.82], [9.04, 6.28, 19.82], [3.96, 8.95, 19.82], [7.61, 7.61, 20.79], [7.61, 2.54, 20.79], [2.54, 2.54, 20.79], [2.54, 7.61, 20.79], [5.08, 0.34, 20.79], [0.0, 4.73, 20.79], [0.0, 9.81, 20.79], [5.08, 5.42, 20.79], [9.04, 1.2, 21.76], [3.96, 3.87, 21.76], [6.19, 8.95, 21.76], [1.11, 6.28, 21.76], [3.51, 1.11, 22.12], [1.57, 9.04, 22.12], [6.64, 6.19, 22.12], [8.58, 3.96, 22.12], [3.87, 6.64, 22.21], [6.28, 1.57, 22.21], [8.95, 8.58, 22.21], [1.2, 3.51, 22.21], [2.52, 5.07, 23.03], [7.61, 0.01, 22.98], [9.83, 2.54, 23.31], [0.36, 7.59, 23.33], [5.42, 7.61, 23.31], [4.73, 2.55, 23.29], [7.66, 5.12, 23.61], [2.54, 10.14, 23.62], [6.3, 3.58, 24.3], [3.88, 8.58, 24.46], [1.22, 1.54, 24.37], [8.95, 6.68, 24.41], [6.59, 9.08, 24.59], [8.58, 1.11, 24.52], [3.53, 3.95, 24.52], [1.56, 6.16, 24.66], [1.16, 8.91, 24.86], [6.22, 6.3, 24.88], [3.97, 1.17, 24.84], [9.13, 3.98, 24.83], [2.56, 2.46, 25.84], [2.62, 7.59, 25.86], [7.67, 7.64, 25.74], [7.66, 2.71, 25.7], [10.05, 5.43, 26.13], [5.01, 9.81, 25.86], [5.14, 4.72, 25.84], [0.11, 0.3, 25.82], [4.03, 6.25, 26.85], [8.89, 9.0, 26.84], [1.23, 3.81, 26.9], [6.14, 1.23, 26.69], [6.68, 3.93, 27.09], [1.65, 0.97, 27.14], [4.01, 8.76, 27.44], [9.16, 1.85, 27.0], [1.46, 7.95, 27.65], [3.94, 3.39, 27.2], [6.56, 7.88, 27.55], [7.79, 0.44, 27.61], [2.66, 5.0, 27.93], [5.52, 2.63, 28.36], [0.53, 2.32, 28.39], [2.69, 3.82, 29.87], [2.7, 7.18, 43.38], [0.16, 8.64, 43.37], [2.7, 4.66, 42.93], [0.16, 1.02, 42.93], [2.7, 10.09, 42.17], [5.24, 5.74, 42.17], [3.97, 2.84, 41.42], [1.44, 2.84, 41.41], [3.97, 7.91, 41.29], [1.44, 7.91, 41.29], [2.7, 5.72, 40.52], [0.17, 10.1, 40.52], [2.71, 1.17, 39.75], [5.24, 4.5, 39.75], [2.71, 8.71, 39.15], [5.24, 7.12, 39.15], [0.17, 2.06, 38.57], [2.7, 3.61, 38.57], [0.16, 9.58, 38.01], [2.71, 6.25, 38.01], [5.25, 5.05, 37.13], [2.7, 0.62, 37.12], [1.43, 7.91, 36.36], [3.97, 7.91, 36.36], [1.43, 2.84, 36.36], [3.97, 2.84, 36.36], [0.16, 0.62, 35.6], [2.71, 5.05, 35.6], [5.24, 6.25, 34.72], [2.7, 9.58, 34.72], [5.24, 3.62, 34.15], [2.71, 2.06, 34.15], [2.7, 7.16, 33.52], [0.15, 8.68, 33.54], [2.68, 4.49, 33.02], [0.16, 1.18, 32.99], [2.71, 10.07, 32.24], [5.17, 5.79, 32.23], [3.96, 2.87, 31.28], [1.43, 2.82, 31.29], [3.96, 7.95, 31.25], [1.41, 7.94, 31.29], [2.66, 5.71, 30.62], [0.21, -0.0, 30.64], [2.78, 0.93, 29.93], [5.4, 4.94, 29.86], [2.66, 8.73, 29.05], [5.0, 7.3, 28.77], [7.78, 7.18, 43.38], [5.24, 8.64, 43.37], [7.77, 4.66, 42.93], [5.24, 1.02, 42.93], [7.78, 10.09, 42.17], [0.17, 5.74, 42.17], [9.05, 2.84, 41.42], [6.51, 2.84, 41.41], [9.05, 7.91, 41.29], [6.51, 7.91, 41.29], [7.78, 5.72, 40.52], [5.25, 10.1, 40.52], [7.78, 1.17, 39.75], [0.16, 4.5, 39.75], [7.78, 8.71, 39.15], [0.17, 7.12, 39.15], [5.24, 2.06, 38.57], [7.78, 3.61, 38.57], [5.24, 9.58, 38.01], [7.78, 6.25, 38.01], [0.17, 5.05, 37.13], [7.77, 0.62, 37.12], [6.51, 7.91, 36.36], [9.05, 7.91, 36.36], [6.51, 2.84, 36.36], [9.05, 2.84, 36.36], [5.24, 0.62, 35.6], [7.78, 5.05, 35.6], [0.17, 6.25, 34.72], [7.78, 9.58, 34.72], [0.17, 3.61, 34.15], [7.78, 2.07, 34.14], [7.77, 7.13, 33.54], [5.23, 8.69, 33.53], [7.77, 4.5, 32.98], [5.26, 1.21, 32.97], [7.76, 10.02, 32.23], [0.18, 5.75, 32.19], [9.04, 2.85, 31.31], [6.5, 2.9, 31.25], [9.08, 7.89, 31.31], [6.44, 7.9, 31.29], [7.73, 5.72, 30.59], [5.24, 0.05, 30.61], [7.81, 0.93, 30.02], [9.99, 4.73, 29.83], [7.74, 8.34, 29.09], [0.25, 7.09, 29.03]], "largest_force_eV_per_A": 0.059}, "notes_on_the_results": {"warnings": ["Alone, the slab of In₂O₃ has states deep in its gap, as a face that isn't fully reconstructed does. Its bare levels, the dipole and the work may therefore be far from a real surface's, and so may the line-up where the crystals hardly bond.", "The Fermi level has reached r²SCAN's own conduction band, whose carriers hold it back, so the barriers are less sure. The edges are read just behind the relaxed atoms.", "A negative barrier's size isn't reliable, since the edges were corrected after the charge had settled, and the k-mesh misses the band's extremum. It means that there is little or no barrier, and that the other is about the gap.", "The joined cell has rearranged, moving an atom of O in In₂O₃ by 1.4 Å, and another search could end elsewhere.", "The crystals have begun to react or mix, and the values include that. These atoms have lost at least half of their shortest bonds to their own crystal, and are bonded to the other: 3 O of In₂O₃ (from In to Nb).", "Alone, the slab of In₂O₃ has rearranged, moving an atom of O by 2.9 Å. Its bare levels are that slab's, and the work is measured against it.", "The method joins the film to the table's slab again only where under 0.5 J/m² of work is left, so this joined cell is the search's own, and may not be the lowest. A lower one would have a higher work, and could have another line-up and dipole.", "The comparison with measurements had each search's own bare slabs and joined cell, so it doesn't test a work that is found this way."]}, "run_times": ["structure search with the learned potential PET-MAD and D3 (256 atoms): 1,483 s on 16 vCPUs (AMD EPYC).", "r²SCAN+rVV10 potentials and edges of a bulk crystal in our DFT code (40 atoms): 42 s on 16 vCPUs (Intel Xeon).", "HSE06 band edges of a bulk crystal in our DFT code (40 atoms): 15 s on 60 vCPUs (AMD EPYC).", "r²SCAN+rVV10 relaxation of a slab in our DFT code, 7 runs (96 to 256 atoms): 87 to 960 s each on 16 vCPUs (AMD EPYC, Intel Xeon).", "r²SCAN+rVV10 single point of a slab in our DFT code, 3 runs (256 atoms): 471 to 804 s each on 60 vCPUs (Intel Xeon).", "r²SCAN+rVV10 single point of a slab in our DFT code, 4 runs (96 to 160 atoms): 151 to 295 s each on 16 vCPUs (AMD EPYC).", "r²SCAN+rVV10 single point of the table's slab in our DFT code (160 atoms): 214 s on 16 vCPUs (AMD EPYC).", "HSE06 band edges of In₂O₃, at listed points and over the zone, in our DFT code (40 atoms): 23 s on 16 vCPUs (Intel Xeon)."]}